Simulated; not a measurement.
{"series": "Ordered monolayers: R = 1H,1H,2H,2H-perfluorodecyl; bare WC(0001), ending in W; 2.28 molecules per nm²", "what_changes": "the head", "about": "These values are gathered from the members' own records, and the series may have further members that aren't given here. A pair of members is compared in the methods that have both. The methods disagree on it if two put it in opposite orders, each by more than any stated margin, and it's otherwise too close to tell if one is within that margin. Signs are counted likewise. A percentage is null where the mean size is within the margin. Agreement between methods doesn't show that they're right.", "quantities": [{"quantity": "the energy of the equation, per molecule, in eV", "methods_and_checks": ["Plane-wave PAW DFT in VASP 6.6.1, at 0 K with no vibrations. rev-vdW-DF2 relaxed the structures, and r²SCAN+rVV10, optB88-vdW and BEEF-vdW are single points on those. These calculations missed our marks against measured monolayers, as their changes of work function are off by 69 to 87%, mostly too negative, and their energies are unchecked. A second, harder search of 55 random layers found a packing over 0.1 eV lower for 3 of them, by up to 0.3 eV (16%). It moved their changes of work function, which depend strongly on the packing, by about 0.14 eV (12%) on average, and by up to 1.6 eV."], "members": [{"member": "R–COOH → RCOO* + ½ H₂", "note": "A carboxylate has bent over, and binds through its carbon too, with two single C–O bonds. Its dipole is unlike the upright form's.", "rev-vdW-DF2": -2.36, "r²SCAN+rVV10": -2.59, "optB88-vdW": -2.83, "BEEF-vdW": -1.76}, {"member": "R–NH₂ → RNH₂*", "rev-vdW-DF2": -1.96, "r²SCAN+rVV10": -2.16, "optB88-vdW": -2.36, "BEEF-vdW": -1.75}, {"member": "R–PO(OH)₂ → RPO₃H* + ½ H₂", "rev-vdW-DF2": -3.15, "r²SCAN+rVV10": -3.33, "optB88-vdW": -3.7, "BEEF-vdW": -2.71}, {"member": "R–SH → RS* + ½ H₂", "rev-vdW-DF2": -3.27, "r²SCAN+rVV10": -3.64, "optB88-vdW": -3.61, "BEEF-vdW": -2.94}], "agreement": {"margin": 0.1, "all methods": {"on_each_member's_sign": {"agree": 4, "disagree": 0}, "on_each_pair's_order": {"agree": 4, "disagree": 0, "too_close_to_tell": 2}}, "r²SCAN+rVV10 against rev-vdW-DF2": {"on_each_member's_sign": {"agree": 4, "disagree": 0}, "on_each_pair's_order": {"agree": 6, "disagree": 0}, "mean_difference": -0.245, "mean_absolute_difference_as_percent_of_the_mean_size": 9.1, "mean_absolute_difference_in_changes_between_members_as_percent_of_their_mean_size": 12.7}, "optB88-vdW against rev-vdW-DF2": {"on_each_member's_sign": {"agree": 4, "disagree": 0}, "on_each_pair's_order": {"agree": 5, "disagree": 0, "too_close_to_tell": 1}, "mean_difference": -0.44, "mean_absolute_difference_as_percent_of_the_mean_size": 16.4, "mean_absolute_difference_in_changes_between_members_as_percent_of_their_mean_size": 14.8}, "BEEF-vdW against rev-vdW-DF2": {"on_each_member's_sign": {"agree": 4, "disagree": 0}, "on_each_pair's_order": {"agree": 5, "disagree": 0, "too_close_to_tell": 1}, "mean_difference": 0.395, "mean_absolute_difference_as_percent_of_the_mean_size": 14.7, "mean_absolute_difference_in_changes_between_members_as_percent_of_their_mean_size": 27.1}}}, {"quantity": "the change of work function, in eV", "methods_and_checks": ["Plane-wave PAW DFT in VASP 6.6.1, at 0 K with no vibrations. rev-vdW-DF2 relaxed the structures, and r²SCAN+rVV10, optB88-vdW and BEEF-vdW are single points on those. These calculations missed our marks against measured monolayers, as their changes of work function are off by 69 to 87%, mostly too negative, and their energies are unchecked. A second, harder search of 55 random layers found a packing over 0.1 eV lower for 3 of them, by up to 0.3 eV (16%). It moved their changes of work function, which depend strongly on the packing, by about 0.14 eV (12%) on average, and by up to 1.6 eV."], "members": [{"member": "R–COOH → RCOO* + ½ H₂", "note": "A carboxylate has bent over, and binds through its carbon too, with two single C–O bonds. Its dipole is unlike the upright form's.", "rev-vdW-DF2": -0.3, "r²SCAN+rVV10": -0.48, "optB88-vdW": -0.24, "BEEF-vdW": -0.21}, {"member": "R–NH₂ → RNH₂*", "rev-vdW-DF2": -0.94, "r²SCAN+rVV10": -1.03, "optB88-vdW": -0.93, "BEEF-vdW": -0.86}, {"member": "R–PO(OH)₂ → RPO₃H* + ½ H₂", "rev-vdW-DF2": -1.69, "r²SCAN+rVV10": -1.86, "optB88-vdW": -1.66, "BEEF-vdW": -1.61}, {"member": "R–SH → RS* + ½ H₂", "rev-vdW-DF2": -0.86, "r²SCAN+rVV10": -1.03, "optB88-vdW": -0.83, "BEEF-vdW": -0.78}], "agreement": {"margin": 0.3, "all methods": {"on_each_member's_sign": {"agree": 3, "disagree": 0, "too_close_to_tell": 1}, "on_each_pair's_order": {"agree": 5, "disagree": 0, "too_close_to_tell": 1}}, "r²SCAN+rVV10 against rev-vdW-DF2": {"on_each_member's_sign": {"agree": 3, "disagree": 0, "too_close_to_tell": 1}, "on_each_pair's_order": {"agree": 5, "disagree": 0, "too_close_to_tell": 1}, "mean_difference": -0.153, "mean_absolute_difference_as_percent_of_the_mean_size": 16.1, "mean_absolute_difference_in_changes_between_members_as_percent_of_their_mean_size": 6.4}, "optB88-vdW against rev-vdW-DF2": {"on_each_member's_sign": {"agree": 3, "disagree": 0, "too_close_to_tell": 1}, "on_each_pair's_order": {"agree": 5, "disagree": 0, "too_close_to_tell": 1}, "mean_difference": 0.0325, "mean_absolute_difference_as_percent_of_the_mean_size": 3.4, "mean_absolute_difference_in_changes_between_members_as_percent_of_their_mean_size": 3.5}, "BEEF-vdW against rev-vdW-DF2": {"on_each_member's_sign": {"agree": 3, "disagree": 0, "too_close_to_tell": 1}, "on_each_pair's_order": {"agree": 5, "disagree": 0, "too_close_to_tell": 1}, "mean_difference": 0.0825, "mean_absolute_difference_as_percent_of_the_mean_size": 8.7, "mean_absolute_difference_in_changes_between_members_as_percent_of_their_mean_size": 0.7}}}]}